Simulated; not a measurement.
{"formula": "MoGa3", "space_group": "C2/m", "property": "orbital make-up of the electronic states", "method": {"name": "r²SCAN, with Löwdin's projections of the states", "program": "our DFT code", "known_error": "In our tests on 61 crystals, our DFT code and VASP agreed within 0.05 eV on a centre and 1 point on a share nine times in ten, but another choice of orbitals often changes a share by 10 to 60% of itself, and typically moves a centre by 0.1 eV, or by 0.3 for an early metal's d and 0.7 for a metal's p."}, "notes": ["Our DFT code projects the states on free atoms' orbitals, made orthogonal by Löwdin's method, and our own script averages over energy, so counts and shares are approximate.", "A shell's centre is the mean energy of the middle 80% of its filled states, over all its element's atoms, and its marks are the means around their 10% and 90% points. Its count includes its share of the bonds, so a formally empty shell has one too.", "Energies are from the Fermi level, and states are counted down to −17 eV. A shell may have gaps between its marks, so its centre is a mean and needn't be a level. Weight in a distant band can pull a mark far out, and the centre too.", "Densities of states are of both spins, and are converged to about 5%, except beside narrow peaks and in dips. Those at the Fermi level are averaged over about 0.1 eV, so beside a steep edge they take in its tail.", "The rest of the states lies in shells that aren't named, such as most elements' outer s, or in no orbital, as between the atoms. Most metals' empty p shells aren't projected on, so their neighbours' counts and shares take in part of that weight."], "caution": "The crystal's structure or ground state is in some doubt; see the notes after the results.", "structure": {"cell": {"a": 16.3, "b": 3.586, "c": 8.44, "beta": 100.87}, "sites": [["Mo", "4i", 0.0733, 0, 0.1835], ["Mo", "4i", 0.3038, 0, 0.2697], ["Ga", "4i", 0.067, 0, 0.6979], ["Ga", "4i", 0.1884, 0, 0.4826], ["Ga", "4i", 0.1893, 0, 0.9752], ["Ga", "4i", 0.3129, 0, 0.7753], ["Ga", "4i", 0.4335, 0, 0.5658], ["Ga", "4i", 0.4387, 0, 0.0766]], "relaxed_in": "r²SCAN", "starting_structure": "a guess, made by putting other elements into another crystal's structure, and relaxing or resizing it with learned potentials"}, "values": {"filled_shells": {"Mo 4d": {"electrons_per_atom": 5.6, "centre_eV": -2.11, "lower_mark_eV": -5.7, "upper_mark_eV": -0.5}, "Ga 4s": {"electrons_per_atom": 1.0, "centre_eV": -6.66, "lower_mark_eV": -10.6, "upper_mark_eV": -2.3}, "Ga 4p": {"electrons_per_atom": 2.0, "centre_eV": -4.21, "lower_mark_eV": -9.3, "upper_mark_eV": -1.1}}, "states_at_the_fermi_level_per_eV_per_atom": 0.029, "mean_states_per_eV_per_atom_in_ranges_from_the_fermi_level": {"−1.5 to 0 eV": 0.56, "−0.3 to 0 eV": 0.32, "0 to 0.3 eV": 0.021, "0 to 1.5 eV": 0.31}, "shares_at_the_fermi_level_percent": {"Mo 4d": 79, "Ga 4p": 16, "Ga 4s": 3, "the rest": 2}, "states_at_the_fermi_level_per_eV_per_atom_of_its_element": {"Mo 4d": 0.091, "Ga 4s": 0.001, "Ga 4p": 0.006}}, "ground_state": {"method": "r²SCAN", "program": "our DFT code", "energy_above_hull_meV_per_atom": 38, "magnetic_order": "none"}, "notes_on_the_results": {"notes": ["Within 1.5 eV of the Fermi level the density of states, per eV and atom and averaged over about 0.1 eV, is highest (0.79) at −1.30 eV. It stays above half of that from −2.98 to −0.48 eV, which reaches beyond those 1.5 eV. Within 1.5 eV of the Fermi level it is lowest (0.017) at +0.10 eV.", "The remaining notes are on the crystal's structure and ground state.", "The ground state's bands, in r²SCAN, touch or overlap only slightly, and that functional can close a real gap."]}, "run_times": {"this_property": ["Our DFT code, r²SCAN single point with density of states (16 atoms, 500 k-points, 2,888-point k-mesh for the density of states): 4.2 min on 16 vCPUs (Intel Xeon)."]}}